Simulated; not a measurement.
{"formula": "CePo2", "space_group": "P4/nmm", "property": "a calculation that gave no result", "of": {"calculation": "magnetocrystalline anisotropy", "settings": {"functional": "r2SCAN", "self-consistent": false}}, "method": {"name": "magnetocrystalline anisotropy, for the crystal as relaxed in r²SCAN+rVV10", "program": "dft"}, "notes": ["The remaining notes are on the crystal's structure and ground state.", "One compound that might be among its lowest competing phases, Ce₁₀Po₁₉ (structure by analogy, space group P4_2/n, with 58 atoms in its primitive cell), went uncalculated, so the energy above the hull may be too low.", "Nearly all the compounds of Po from which the hull is built are copies of like elements' compounds, so a missing competing phase is likelier than usual.", "r²SCAN leaves the 4f electron of trivalent Ce at the Fermi level, which can make an insulator a metal. A partly filled 4f shell has several states in r²SCAN, and a calculation can end in one that is up to 0.1 eV per atom above the lowest.", "r²SCAN+rVV10 can give a metal moments that are too large, or that the real one lacks, and can choose the wrong order."], "caution": "The crystal's structure or ground state is in some doubt; see the notes after the results.", "structure": {"origin_choice": 2, "cell": {"a": 4.654, "c": 9.399}, "sites": [["Ce", "2c", 0.25, 0.25, 0.2741], ["Po", "2a", 0.75, 0.25, 0], ["Po", "2c", 0.25, 0.25, 0.6328]], "relaxed_in": "r²SCAN+rVV10", "starting_structure": "a guess, made by putting other elements into another crystal's structure, with its cell estimated from like compounds, by learned potentials and a fit to DFT's volumes"}, "ground_state": {"method": "r²SCAN+rVV10", "program": "dft", "energy_above_hull_meV_per_atom": 0, "magnetic_order": "antiferromagnetic", "kind_of_order_is_decided_in_this_method": false}, "notes_on_the_results": {"notes": ["The anisotropy is not settled, since the spins' response to spin–orbit coupling could not be solved.", "The remaining notes are on the crystal's structure and ground state.", "One structure of this formula that might lie lower, CePo₂ (structure by analogy, space group P4bm, with 24 atoms in its primitive cell), went uncalculated, so the energy above the hull may be too low.", "The magnetic order is undecided, since the lowest states are too close to rank with confidence.", "Spin–orbit coupling takes the ground state's density of states at the Fermi level from 0.24 to 0.30 per eV per atom."]}, "run_times": {"this_calculation": ["r²SCAN single point with force-theorem magnetic anisotropy, stopped by an error (12 atoms, 96 k-points, spin-polarised): 2.8 min on 16 vCPUs (AMD EPYC)."]}}